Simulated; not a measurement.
{"title": "Ordered monolayers of R–SH (R = dodecyl) on bare tetragonal W₂N(001), of the β-Mo₂N type, with an N-rich top layer", "method": "Plane-wave PAW DFT in VASP 6.6.1, at 0 K with no vibrations. rev-vdW-DF2 relaxed the structures, and r²SCAN+rVV10, optB88-vdW and BEEF-vdW are single points on those. The three vdW-DFs use VASP's recommended PAW datasets at 500 eV, and r²SCAN+rVV10 harder ones at 600 eV. The single points have real-space projectors, a dipole correction and on a metal a finer mesh of k-points than the relaxations. Smearing is Gaussian, of 0.15 eV on a metal and otherwise 0.03, and energies are extrapolated to none. At each density, rigid molecules with extended chains were packed from random starts, the learned potential PET-MAD-S with D3 relaxed and varied the best of those, and DFT relaxed the lowest few. The free molecule is the lowest of up to four conformers, with its chain extended.", "known_errors": "This kind of calculation missed our marks against measured monolayers, each of which was compared at its measured density, or else at the one with the lowest energy per molecule. For 33 layers the change of work function was off by 0.5 to 0.6 eV (69 to 87%, by the functional), mostly too negative, which is about as poor as guessing one value. Only 8 of those were measured from a clean face, and there rev-vdW-DF2 was off by 0.4 eV (56%). The tilts of 22 were off by 23° (109%), mostly too large. The thicknesses of 13 were off by 18%, and the densities of 18 by 19%, both mostly too small. The energies are unchecked. A second, harder search of 55 random layers found a packing over 0.1 eV lower for 3 of them, by up to 0.3 eV (16%). It moved their changes of work function, which depend strongly on the packing, by about 0.14 eV (12%) on average, and by up to 1.6 eV. Finer k-points moved 16 layers' energies by at most 0.02 eV (0.3% on average). The layer is a perfect crystal with at most three molecules in its cell, on a flat face. So small a cell can space the heads unevenly, which overstates a layer's crowding. A real layer has disordered chains, domains and pinholes, and may rebuild the face, as thiolates do on Cu, Ag and Au by binding adatoms. The search started from the stated form of the head, with acidic protons free to move, so another form may be lower. No barrier to forming the layer, or to its falling apart, was calculated. The energies leave out the entropy that a gas loses on binding, and any solvent, so they don't by themselves say which density forms. ", "face": {"name": "bare tetragonal W₂N(001), of the β-Mo₂N type, with an N-rich top layer", "made": "The slab was cut from the bulk crystal, with 4 atomic layers. The lowest 2 are held at the bulk's places. A wide search with a learned potential then found this form, in which the second layer's N have moved up into the top one. In rev-vdW-DF2, in our DFT code and a larger cell, it's 2.9 eV per nm² lower than the relaxed cut. It keeps the lattice constants of r²SCAN+rVV10, and was relaxed again in each layer's own cell.", "caveat": "This ordered crystal is a model of the cubic phase, whose N atoms are disordered. In r²SCAN+rVV10 this slab can have weak magnetic moments, which may be an artefact of the functional. The values here are with no spin. A layer may bind the face as it was cut so much more strongly as to undo this form, which the search didn't try."}, "molecule": {"formula": "C₁₂H₂₆S", "smiles": "SCCCCCCCCCCCC", "R": "dodecyl"}, "equation": "R–SH → RS* + ½ H₂", "notation": "* marks what is on the face, and a negative energy is downhill from the clean face and the gas. A tilt is from the face's normal, and the thickness runs from the clean face's highest atom to each molecule's highest, both other than H, and is averaged over the cell's molecules. The change of work function is that of the vacuum level over the face, against that under the slab.", "layers": [{"molecules_per_nm²": 5.46, "area_per_molecule_Å²": 18.3, "molecules_in_the_cell": 1, "k_points": "10×10", "energy_of_the_equation_per_molecule_eV": {"rev-vdW-DF2": -2.77, "r²SCAN+rVV10": -2.92, "optB88-vdW": -3.18, "BEEF-vdW": -2.13}, "energy_per_area_in_rev-vdW-DF2_eV_per_nm²": -15.1, "change_of_work_function_eV": {"rev-vdW-DF2": -0.25, "r²SCAN+rVV10": 0.0, "optB88-vdW": -0.19, "BEEF-vdW": -0.1}, "work_function_of_the_clean_slab_eV": {"rev-vdW-DF2": 4.0, "r²SCAN+rVV10": 3.64, "optB88-vdW": 4.0, "BEEF-vdW": 3.95}, "tilt_of_each_tail_degrees": [23], "thickness_Å": 16.1, "gauche_bonds_within_the_cell's_tails": 0, "each_molecule's_bonds_to_the_face_Å": ["S–W 2.56, S–W 2.61"], "packings_relaxed_with_the_potential": 50, "DFT's_other_packings_above_it_eV_per_molecule": [0.0, 0.0]}, {"molecules_per_nm²": 3.64, "area_per_molecule_Å²": 27.5, "molecules_in_the_cell": 2, "k_points": "5×7", "energy_of_the_equation_per_molecule_eV": {"rev-vdW-DF2": -2.73, "r²SCAN+rVV10": -2.9, "optB88-vdW": -3.14, "BEEF-vdW": -2.11}, "energy_per_area_in_rev-vdW-DF2_eV_per_nm²": -9.9, "change_of_work_function_eV": {"rev-vdW-DF2": -0.16, "r²SCAN+rVV10": 0.04, "optB88-vdW": -0.12, "BEEF-vdW": -0.05}, "work_function_of_the_clean_slab_eV": {"rev-vdW-DF2": 4.02, "r²SCAN+rVV10": 3.65, "optB88-vdW": 4.02, "BEEF-vdW": 3.97}, "tilt_of_each_tail_degrees": [52, 53], "thickness_Å": 11.4, "gauche_bonds_within_the_cell's_tails": 0, "each_molecule's_bonds_to_the_face_Å": ["S–W 2.55, S–W 2.70", "S–W 2.54, S–W 2.72"], "packings_relaxed_with_the_potential": 80, "DFT's_other_packings_above_it_eV_per_molecule": [0.01, 0.11]}], "between_the_densities": {"molecules_per_nm²_with_the_lowest_energy_per_molecule": {"rev-vdW-DF2": 5.46, "r²SCAN+rVV10": 5.46, "optB88-vdW": 5.46, "BEEF-vdW": 5.46}, "one_density_is_within_0.05_eV_of_the_lowest_in_every_method": true, "energy_of_each_added_molecule_eV": {"from 3.64 to 5.46 per nm²": {"rev-vdW-DF2": -2.9, "r²SCAN+rVV10": -3.0, "optB88-vdW": -3.3, "BEEF-vdW": -2.2}}, "note": "An added molecule's energy is a small difference between two layers, which magnifies their errors several times."}, "structure_of_one_layer": {"molecules_per_nm²": 5.46, "cell_Å": [[3.026, -3.026, 0.0], [3.026, 3.026, 0.0], [0.0, 0.0, 42.0]], "atoms_Å": ["W 3.03 -0.00 1.00 held", "N 1.51 -1.51 1.14 held", "W 0.00 0.00 1.29 held", "W 1.51 1.51 2.96 held", "N 3.03 0.00 3.10 held", "W 1.51 -1.51 3.25 held", "W 0.04 0.00 5.08", "W 3.04 -0.01 5.16", "W 4.56 1.32 7.09", "W 4.57 -1.36 7.07", "N 0.20 -0.02 7.13", "N 2.88 -0.03 7.24", "S 4.84 0.01 9.28", "C 3.39 0.05 10.40", "C 3.64 -0.86 11.60", "C 2.58 -0.73 12.69", "C 2.87 -1.60 13.91", "C 1.86 -1.43 15.05", "C 2.16 -2.31 16.26", "C 1.18 -2.11 17.42", "C 1.45 -3.00 18.63", "C 0.51 -2.75 19.80", "C 0.76 -3.67 21.00", "C -0.16 -3.37 22.19", "C 0.05 -4.29 23.39", "H 2.48 -0.23 9.85", "H 3.28 1.11 10.72", "H 4.63 -0.61 12.04", "H 3.70 -1.90 11.25", "H 2.50 0.33 13.00", "H 1.58 -1.00 12.27", "H 2.92 -2.66 13.61", "H 3.88 -1.35 14.30", "H 1.83 -0.37 15.35", "H 0.84 -1.67 14.67", "H 3.19 -2.09 16.62", "H 2.16 -3.37 15.96", "H 0.14 -2.29 17.06", "H 1.20 -1.05 17.74", "H 1.39 -4.06 18.32", "H 2.50 -2.85 18.96", "H -0.54 -2.87 19.46", "H 0.60 -1.70 20.12", "H 1.81 -3.58 21.32", "H 0.63 -4.72 20.69", "H -1.21 -3.44 21.85", "H -0.02 -2.32 22.50", "H 1.08 -4.21 23.77", "H -0.12 -5.35 23.12", "H -0.63 -4.04 24.21"]}, "run_times": ["rev-vdW-DF2 relaxation of a molecule in VASP, with the learned potential PET-MAD-S choosing the steps, 2 runs (39 atoms): 254 to 431 s each on 32 vCPUs (AMD EPYC).", "single points of a molecule in VASP, in rev-vdW-DF2, optB88-vdW, BEEF-vdW (39 atoms): 370 s on 32 vCPUs (AMD EPYC).", "single points of a molecule in VASP, in r²SCAN+rVV10 (39 atoms): 375 s on 32 vCPUs (AMD EPYC).", "rev-vdW-DF2 relaxation of a molecule in VASP, with the learned potential PET-MAD-S choosing the steps (2 atoms): 160 s on 8 vCPUs (AMD EPYC).", "single points of a molecule in VASP, in rev-vdW-DF2, optB88-vdW, BEEF-vdW (2 atoms): 206 s on 8 vCPUs (AMD EPYC).", "single points of a molecule in VASP, in r²SCAN+rVV10 (2 atoms): 183 s on 8 vCPUs (AMD EPYC).", "search over packings with the learned potential PET-MAD-S and D3 (50 atoms): 208 s on 16 vCPUs (AMD EPYC).", "rev-vdW-DF2 relaxation in VASP, with the learned potential PET-MAD-S choosing the steps, 7 runs (12 to 50 atoms): 724 to 6,020 s each on 16 vCPUs (AMD EPYC).", "single points in VASP, in rev-vdW-DF2, optB88-vdW, BEEF-vdW, 3 runs (12 to 50 atoms): 933 to 5,066 s each on 16 vCPUs (AMD EPYC).", "single points in VASP, in r²SCAN+rVV10, 4 runs (12 to 112 atoms): 862 to 4,356 s each on 32 vCPUs (AMD EPYC, Intel Xeon).", "single points in VASP, in rev-vdW-DF2, with spin (50 atoms): 720 s on 16 vCPUs (Intel Xeon).", "search over packings with the learned potential PET-MAD-S and D3 (112 atoms): 471 s on 32 vCPUs (Intel Xeon).", "rev-vdW-DF2 relaxation in VASP, with the learned potential PET-MAD-S choosing the steps, 3 runs (112 atoms): 3,093 to 7,257 s each on 32 vCPUs (AMD EPYC, Intel Xeon).", "single points in VASP, in rev-vdW-DF2, optB88-vdW, BEEF-vdW (112 atoms): 3,695 s on 32 vCPUs (Intel Xeon).", "single points in VASP, in rev-vdW-DF2, with spin (112 atoms): 2,203 s on 32 vCPUs (AMD EPYC)."]}